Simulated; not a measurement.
{"series": "Ordered monolayers: R = dodecyl; bare α-Al₂O₃(0001); 3.41 molecules per nm²", "what_changes": "the head", "about": "These values are gathered from the members' own records, and the series may have further members that aren't given here. A pair of members is compared in the methods that have both. The methods disagree on it if two put it in opposite orders, each by more than any stated margin, and it's otherwise too close to tell if one is within that margin. Signs are counted likewise. A percentage is null where the mean size is within the margin. Agreement between methods doesn't show that they're right.", "quantities": [{"quantity": "the energy of the equation, per molecule, in eV", "methods_and_checks": ["Plane-wave PAW DFT in VASP 6.6.1, at 0 K with no vibrations. rev-vdW-DF2 relaxed the structures, and r²SCAN+rVV10, optB88-vdW and BEEF-vdW are single points on those. These calculations missed our marks against measured monolayers, as their changes of work function are off by 69 to 87%, mostly too negative, and their energies are unchecked. A second, harder search of 55 random layers found a packing over 0.1 eV lower for 3 of them, by up to 0.3 eV (16%). It moved their changes of work function, which depend strongly on the packing, by about 0.14 eV (12%) on average, and by up to 1.6 eV."], "members": [{"member": "R–COOH → RCOO* + H*", "rev-vdW-DF2": -3.22, "r²SCAN+rVV10": -3.31, "optB88-vdW": -3.75, "BEEF-vdW": -2.99}, {"member": "R–NH₂ → RNH₂*", "rev-vdW-DF2": -2.64, "r²SCAN+rVV10": -2.79, "optB88-vdW": -3.11, "BEEF-vdW": -2.18}, {"member": "R–OH → RO* + H*", "rev-vdW-DF2": -2.6, "r²SCAN+rVV10": -2.72, "optB88-vdW": -3.1, "BEEF-vdW": -2.31}, {"member": "R–PO(OH)₂ → RPO₃H* + H*", "note": "Protons moved as it relaxed. In each cell the molecules have given 3 to the face, where by the equation they give 2. The values are of the relaxed structure. One of the face's Al has moved by 1.9 Å under the layer, and the values include that change of the face.", "rev-vdW-DF2": -4.54, "r²SCAN+rVV10": -4.72, "optB88-vdW": -5.09, "BEEF-vdW": -4.07}, {"member": "R–SH → RS* + H*", "rev-vdW-DF2": -2.34, "r²SCAN+rVV10": -2.44, "optB88-vdW": -2.81, "BEEF-vdW": -2.01}, {"member": "R–SO₃H → RSO₃* + H*", "rev-vdW-DF2": -3.82, "r²SCAN+rVV10": -3.96, "optB88-vdW": -4.39, "BEEF-vdW": -3.56}], "agreement": {"margin": 0.1, "all methods": {"on_each_member's_sign": {"agree": 6, "disagree": 0}, "on_each_pair's_order": {"agree": 14, "disagree": 0, "too_close_to_tell": 1}}, "r²SCAN+rVV10 against rev-vdW-DF2": {"on_each_member's_sign": {"agree": 6, "disagree": 0}, "on_each_pair's_order": {"agree": 14, "disagree": 0, "too_close_to_tell": 1}, "mean_difference": -0.13, "mean_absolute_difference_as_percent_of_the_mean_size": 4.1, "mean_absolute_difference_in_changes_between_members_as_percent_of_their_mean_size": 4.1}, "optB88-vdW against rev-vdW-DF2": {"on_each_member's_sign": {"agree": 6, "disagree": 0}, "on_each_pair's_order": {"agree": 14, "disagree": 0, "too_close_to_tell": 1}, "mean_difference": -0.515, "mean_absolute_difference_as_percent_of_the_mean_size": 16.1, "mean_absolute_difference_in_changes_between_members_as_percent_of_their_mean_size": 5.1}, "BEEF-vdW against rev-vdW-DF2": {"on_each_member's_sign": {"agree": 6, "disagree": 0}, "on_each_pair's_order": {"agree": 14, "disagree": 0, "too_close_to_tell": 1}, "mean_difference": 0.34, "mean_absolute_difference_as_percent_of_the_mean_size": 10.6, "mean_absolute_difference_in_changes_between_members_as_percent_of_their_mean_size": 12.1}}}, {"quantity": "the change of work function, in eV", "methods_and_checks": ["Plane-wave PAW DFT in VASP 6.6.1, at 0 K with no vibrations. rev-vdW-DF2 relaxed the structures, and r²SCAN+rVV10, optB88-vdW and BEEF-vdW are single points on those. These calculations missed our marks against measured monolayers, as their changes of work function are off by 69 to 87%, mostly too negative, and their energies are unchecked. A second, harder search of 55 random layers found a packing over 0.1 eV lower for 3 of them, by up to 0.3 eV (16%). It moved their changes of work function, which depend strongly on the packing, by about 0.14 eV (12%) on average, and by up to 1.6 eV."], "members": [{"member": "R–COOH → RCOO* + H*", "rev-vdW-DF2": -0.81, "r²SCAN+rVV10": -0.79, "optB88-vdW": -0.81, "BEEF-vdW": -0.74}, {"member": "R–NH₂ → RNH₂*", "rev-vdW-DF2": -2.34, "r²SCAN+rVV10": -2.33, "optB88-vdW": -2.35, "BEEF-vdW": -2.35}, {"member": "R–OH → RO* + H*", "rev-vdW-DF2": 1.02, "r²SCAN+rVV10": 1.12, "optB88-vdW": 1.03, "BEEF-vdW": 1.11}, {"member": "R–PO(OH)₂ → RPO₃H* + H*", "note": "Protons moved as it relaxed. In each cell the molecules have given 3 to the face, where by the equation they give 2. The values are of the relaxed structure. One of the face's Al has moved by 1.9 Å under the layer, and the values include that change of the face.", "rev-vdW-DF2": -0.63, "r²SCAN+rVV10": -0.55, "optB88-vdW": -0.62, "BEEF-vdW": -0.54}, {"member": "R–SH → RS* + H*", "rev-vdW-DF2": 0.99, "r²SCAN+rVV10": 1.13, "optB88-vdW": 1.01, "BEEF-vdW": 1.09}, {"member": "R–SO₃H → RSO₃* + H*", "rev-vdW-DF2": -0.14, "r²SCAN+rVV10": -0.06, "optB88-vdW": -0.13, "BEEF-vdW": -0.07}], "agreement": {"margin": 0.3, "all methods": {"on_each_member's_sign": {"agree": 5, "disagree": 0, "too_close_to_tell": 1}, "on_each_pair's_order": {"agree": 13, "disagree": 0, "too_close_to_tell": 2}}, "r²SCAN+rVV10 against rev-vdW-DF2": {"on_each_member's_sign": {"agree": 5, "disagree": 0, "too_close_to_tell": 1}, "on_each_pair's_order": {"agree": 13, "disagree": 0, "too_close_to_tell": 2}, "mean_difference": 0.0717, "mean_absolute_difference_as_percent_of_the_mean_size": 7.3, "mean_absolute_difference_in_changes_between_members_as_percent_of_their_mean_size": 3.9}, "optB88-vdW against rev-vdW-DF2": {"on_each_member's_sign": {"agree": 5, "disagree": 0, "too_close_to_tell": 1}, "on_each_pair's_order": {"agree": 13, "disagree": 0, "too_close_to_tell": 2}, "mean_difference": 0.00667, "mean_absolute_difference_as_percent_of_the_mean_size": 1.0, "mean_absolute_difference_in_changes_between_members_as_percent_of_their_mean_size": 0.8}, "BEEF-vdW against rev-vdW-DF2": {"on_each_member's_sign": {"agree": 5, "disagree": 0, "too_close_to_tell": 1}, "on_each_pair's_order": {"agree": 13, "disagree": 0, "too_close_to_tell": 2}, "mean_difference": 0.0683, "mean_absolute_difference_as_percent_of_the_mean_size": 7.3, "mean_absolute_difference_in_changes_between_members_as_percent_of_their_mean_size": 2.8}}}]}